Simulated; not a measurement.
{"material": "P6₃/m Si₃N₄(0001) on Fm-3m HgF₂(111)", "family": "junctions of semiconductors and insulators", "design": {"substrate": "HgF2", "film": "Si3N4", "fit": 1}, "method": "One abrupt interface between two stoichiometric slabs in vacuum, at 0 K, with the film strained to the substrate. Indices are on the axes of each space group's standard setting. Each crystal was relaxed beforehand in r²SCAN+rVV10 in VASP. The learned potential PET-MAD ranked its faces and endings, and with D3 chose the arrangement, and but for magnetic metals and some other magnets set the film's thinning and inner displacements and each slab's far face, which DFT holds as they are. r²SCAN+rVV10 in our DFT code (PAW, 480 eV, dipole correction) relaxed up to 6 Å on each side of the interface, and the same atoms of each slab alone, for up to three pairs of endings. The values are those of the pair with the highest work of separation less the cost of its two cuts, which is the potential's less what the bare slabs gain in DFT. Band edges are those of the unstrained bulk crystals in HSE06, plus any spin–orbit shift from r²SCAN in VASP, lined up by the atoms' potentials in each slab's middle, and followed to the interface along any field there.", "check_against_measurements": {"summary": "The valence offsets were compared with published measurements on 103 pairs, whatever face was measured, and the conduction offsets on 40, many of them derived from measured gaps. They were 0.91 and 0.93 eV off (root mean square). Half of the valence offsets were within 0.38 eV, but 19 missed by over 1 eV, and the worst by 3.9 eV. Sorted afterwards, those with a face that is said to be made neutral by a partly filled plane, or with a warning of a field, did no better than predicting no change, and those with a gap of over 6 eV were about 1.2 eV off. The work and the dipole are unchecked. About a fifth of the library was added after this comparison: most of its magnets, ordered alloys and semimetals, every crystal of over 24 atoms, and those with Pr, Nd or a noble gas.", "properties": {"valence offset": {"bar": "missed, with a mean error in a change of 0.92 eV, against a bar of 0.35 and 1.76 for predicting no change", "least_change_taken_as_resolved": "0.95 eV"}, "conduction offset": {"bar": "missed, with a mean error in a change of 0.70 eV, against a bar of 0.35 and 1.42 for predicting no change", "least_change_taken_as_resolved": "0.95 eV"}}}, "known_limit": "Our DFT code often warns that a k-mesh, which is shifted off Γ, lacks the crystal's symmetry. For 107 bulk crystals with that warning, the HSE06 gaps were within 0.1 eV of VASP's. Its effect on the slabs is untested.", "warnings": ["Nothing tests how far the two crystals would react in time, or whether this interface could be grown. Other faces, endings or oxygen contents can give very different values."], "caution": "Some of these results are doubtful; see the notes after them.", "substrate": {"formula": "HgF2", "space_group": "Fm-3m", "lattice_lengths_A": [5.54, 5.54, 5.54], "face": "(111)", "cells_in_the_ending": 1, "outer_planes_before_relaxing": "F, Hg at 0.8 Å, F at 1.6 Å", "on_the_relaxed_bare_face": "each element's outermost atom lies at a depth of 0.0 Å for F and 0.8 Å for Hg", "hse06_gap_eV": 2.48, "r2scan_rvv10_gap_without_spin_orbit_coupling_eV": 1.44, "spin_orbit_coupling_included": true, "bare_ionisation_energy_eV": 8.84, "bare_electron_affinity_eV": 6.36}, "film": {"formula": "Si3N4", "space_group": "P6_3/m", "lattice_lengths_A": [7.597, 7.597, 2.903], "face": "(0001)", "cells_in_the_ending": 1, "outer_planes_before_relaxing": "Si₃N₄, Si₃N₄ at 1.5 Å, Si₃N₄ at 2.9 Å", "on_the_relaxed_bare_face": "each element's outermost atom lies at a depth of 0.0 Å for N and 0.4 Å for Si", "note": "The lattice lengths are the unstrained crystal's, and the bare levels the strained film's.", "hse06_gap_eV": 5.79, "r2scan_rvv10_gap_without_spin_orbit_coupling_eV": 4.97, "spin_orbit_coupling_included": false, "bare_ionisation_energy_eV": 6.96, "bare_electron_affinity_eV": 1.17}, "fit": "1 cell of Si₃N₄(0001) on 4 of HgF₂(111), with [2-1-10] along [10-1], in 53.2 Å² and 175 atoms; the film is strained by +3.1% and +3.1% in the plane and −1.0% along its normal", "values": {"valence_offset_eV": 1.54, "conduction_offset_eV": 4.85, "work_of_separation_J_per_m2": 3.08, "shortest_distance_across_A": 1.6, "interface_dipole_eV": -0.34, "alignment": "staggered (type II), with the lower conduction edge in HgF₂ and the higher valence edge in Si₃N₄"}, "standard_errors": {"valence_offset_eV": 0.2, "conduction_offset_eV": 0.2, "interface_dipole_eV": 0.2}, "definitions": {"valence_offset_eV": "The film's valence edge less the substrate's.", "conduction_offset_eV": "The film's conduction edge less the substrate's.", "work_of_separation_J_per_m2": "The energy to part the interface into two relaxed slabs, with the film still strained.", "shortest_distance_across_A": "The shortest distance between an atom of the substrate and one of the film.", "interface_dipole_eV": "How far joining raises the film's levels against the substrate's, from where a common vacuum level puts them.", "standard_errors": "Rough allowances for tied endings, a field in a slab, charge in r²SCAN's bands or a semimetal's gap on the k-mesh. They aren't statistical, and leave out the method's own error."}, "search": ["the learned potential PET-MAD, with D3's dispersion, relaxed 32 placings, and has a work of separation of 3.07 J/m² for this one", "HgF₂ ends, before relaxing and in one cell of its face, in F, Hg at 0.8 Å, F at 1.6 Å", "Si₃N₄ ends, before relaxing and in one cell of its face, in Si₃N₄, Si₃N₄ at 1.5 Å, Si₃N₄ at 2.9 Å"], "other_endings": [], "bonding": "shortest distance across 1.60 Å (Si–F, the film's atom first); contacts within 1.17 times their covalent radii and 0.7 Å of both atoms' shortest: Si–F 5.6 per nm² at 1.60–1.61 Å, N–Hg 5.6 per nm² at 2.12–2.25 Å", "structure": {"cell_A": [[7.835, 0.0, 0.0], [-3.917, 6.785, 0.0], [0.0, 0.0, 53.76]], "symbols": "F Hg F F Hg F F Hg F F Hg F F Hg F F Hg F F Hg F F Hg F F Hg F F Hg F F Hg F F Hg F F Hg F F Hg F F Hg F F Hg F F Hg F F Hg F F Hg F F Hg F F Hg F F Hg F F Hg F F Hg F F Hg F F Hg F F Hg F F Hg F Si Si Si N N N N Si Si Si N N N N Si Si Si N N N N Si Si Si N N N N Si Si Si N N N N Si Si Si N N N N Si Si Si N N N N Si Si Si N N N N Si Si Si N N N N Si Si Si N N N N Si Si Si N N N N Si Si Si N N N N Si Si Si N N N N", "substrate_atoms": 84, "positions_from_the_learned_potential_A": [[-0.0, 2.27, 7.01], [-0.0, 0.01, 7.77], [1.96, 1.14, 8.57], [7.83, 0.0, 10.21], [1.96, 1.13, 10.98], [-0.0, 2.26, 11.78], [1.96, 1.13, 13.38], [0.0, 2.26, 14.18], [0.0, 0.0, 14.98], [0.0, 2.26, 16.58], [0.0, 0.0, 17.38], [1.96, 1.13, 18.18], [0.0, 0.0, 19.78], [1.96, 1.13, 20.57], [0.0, 2.26, 21.37], [1.93, 1.18, 23.06], [-0.05, 2.23, 23.71], [7.6, 0.3, 25.11], [0.08, 2.92, 25.88], [-0.3, 0.75, 27.23], [1.98, 1.18, 27.17], [-1.96, 5.66, 7.01], [-1.96, 3.4, 7.77], [-0.0, 4.53, 8.57], [5.87, 3.39, 10.21], [-0.0, 4.52, 10.98], [-1.96, 5.65, 11.78], [0.0, 4.52, 13.38], [-1.96, 5.65, 14.18], [-1.96, 3.39, 14.98], [-1.96, 5.65, 16.58], [-1.96, 3.39, 17.38], [0.0, 4.52, 18.18], [-1.96, 3.39, 19.78], [0.0, 4.52, 20.57], [-1.96, 5.65, 21.37], [0.18, 4.44, 23.02], [-1.93, 5.65, 23.68], [5.79, 3.39, 24.23], [-2.13, 5.45, 25.98], [5.87, 3.36, 26.62], [0.35, 3.71, 28.18], [3.92, 2.27, 7.01], [3.91, 0.01, 7.77], [5.87, 1.14, 8.57], [3.91, 0.0, 10.21], [5.88, 1.13, 10.98], [3.92, 2.26, 11.78], [5.88, 1.13, 13.38], [3.92, 2.26, 14.18], [3.92, 0.0, 14.98], [3.92, 2.26, 16.58], [3.92, 0.0, 17.38], [5.88, 1.13, 18.18], [3.92, 0.0, 19.78], [5.88, 1.13, 20.57], [3.92, 2.26, 21.37], [5.87, 1.01, 23.0], [3.9, 2.19, 23.71], [-0.07, 6.59, 24.62], [4.42, 1.9, 25.97], [-0.31, 6.41, 27.09], [4.76, 1.41, 28.28], [1.96, 5.66, 7.01], [1.96, 3.4, 7.77], [3.91, 4.53, 8.57], [1.96, 3.39, 10.21], [3.92, 4.52, 10.98], [1.96, 5.65, 11.78], [3.92, 4.52, 13.38], [1.96, 5.65, 14.18], [1.96, 3.39, 14.98], [1.96, 5.65, 16.58], [1.96, 3.39, 17.38], [3.92, 4.52, 18.18], [1.96, 3.39, 19.78], [3.92, 4.52, 20.57], [1.96, 5.65, 21.37], [3.85, 4.75, 23.04], [1.96, 5.66, 23.99], [2.53, 3.59, 25.09], [1.8, 5.79, 26.64], [2.62, 3.42, 27.24], [4.53, 5.46, 28.16], [4.36, 4.33, 46.31], [-0.52, 4.44, 46.32], [5.93, 1.84, 46.31], [-1.97, 3.54, 46.75], [3.01, 3.51, 46.57], [-0.56, 6.02, 46.57], [-0.52, 1.08, 46.56], [3.37, 0.24, 45.22], [0.35, 0.56, 45.22], [2.14, 3.02, 45.22], [1.95, 1.27, 45.18], [4.8, 1.33, 45.13], [4.49, 5.56, 45.13], [0.48, 3.71, 45.13], [4.41, 4.57, 43.66], [-0.34, 4.28, 43.66], [5.7, 1.75, 43.66], [-1.97, 3.53, 43.74], [2.96, 3.56, 43.7], [-0.49, 6.04, 43.7], [-0.53, 1.0, 43.7], [3.38, 0.23, 42.26], [0.33, 0.56, 42.26], [2.14, 3.03, 42.26], [1.95, 1.27, 42.26], [4.82, 1.27, 42.25], [4.43, 5.58, 42.25], [0.52, 3.76, 42.25], [4.44, 4.58, 40.82], [-0.34, 4.25, 40.82], [5.67, 1.77, 40.83], [-1.97, 3.53, 40.82], [3.0, 3.55, 40.82], [-0.51, 6.01, 40.82], [-0.55, 1.04, 40.82], [3.38, 0.22, 39.39], [0.33, 0.56, 39.39], [2.15, 3.03, 39.39], [1.95, 1.27, 39.38], [4.82, 1.25, 39.39], [4.42, 5.58, 39.39], [0.53, 3.77, 39.39], [4.44, 4.58, 37.95], [-0.34, 4.25, 37.95], [5.67, 1.77, 37.95], [-1.97, 3.53, 37.95], [3.0, 3.55, 37.95], [-0.51, 6.01, 37.95], [-0.55, 1.04, 37.95], [3.38, 0.22, 36.51], [0.33, 0.56, 36.51], [2.15, 3.03, 36.51], [1.95, 1.27, 36.51], [4.82, 1.25, 36.51], [4.42, 5.58, 36.51], [0.53, 3.77, 36.51], [4.44, 4.58, 35.07], [-0.34, 4.25, 35.07], [5.67, 1.77, 35.08], [-1.97, 3.53, 35.07], [3.0, 3.55, 35.07], [-0.51, 6.01, 35.08], [-0.55, 1.04, 35.07], [3.38, 0.22, 33.63], [0.33, 0.56, 33.62], [2.14, 3.03, 33.62], [1.95, 1.27, 33.62], [4.82, 1.25, 33.67], [4.42, 5.58, 33.65], [0.53, 3.76, 33.66], [4.42, 4.58, 32.22], [-0.34, 4.26, 32.23], [5.68, 1.76, 32.24], [-1.97, 3.53, 32.2], [2.98, 3.55, 32.19], [-0.52, 6.02, 32.2], [-0.54, 1.03, 32.19], [3.36, 0.21, 30.69], [0.33, 0.56, 30.69], [2.13, 3.02, 30.69], [1.94, 1.27, 30.66], [4.78, 1.29, 30.86], [4.46, 5.59, 30.82], [0.5, 3.71, 30.83], [4.42, 4.54, 29.46], [-0.39, 4.29, 29.47], [5.7, 1.79, 29.5], [-1.98, 3.53, 29.26], [3.03, 3.61, 29.36], [-0.51, 5.94, 29.38], [7.19, 1.04, 29.36]], "relaxed_positions_A": [[-0.0, 2.27, 7.01], [-0.0, 0.01, 7.77], [1.96, 1.14, 8.57], [7.83, 0.0, 10.21], [1.96, 1.13, 10.98], [0.0, 2.26, 11.78], [1.96, 1.13, 13.38], [0.0, 2.26, 14.18], [0.0, 0.0, 14.98], [0.0, 2.26, 16.58], [0.0, 0.0, 17.38], [1.96, 1.13, 18.18], [0.0, 0.0, 19.78], [1.96, 1.13, 20.57], [0.0, 2.26, 21.37], [1.94, 1.2, 23.03], [-0.08, 2.24, 23.7], [7.7, 0.32, 25.09], [0.08, 3.05, 25.76], [-0.23, 0.82, 27.18], [2.07, 1.21, 26.74], [-1.96, 5.66, 7.01], [-1.96, 3.4, 7.77], [-0.0, 4.53, 8.57], [5.87, 3.39, 10.21], [-0.0, 4.52, 10.98], [-1.96, 5.65, 11.78], [0.0, 4.52, 13.38], [-1.96, 5.65, 14.18], [-1.96, 3.39, 14.98], [-1.96, 5.65, 16.58], [-1.96, 3.39, 17.38], [0.0, 4.52, 18.18], [-1.96, 3.39, 19.78], [0.0, 4.52, 20.57], [-1.96, 5.65, 21.37], [0.23, 4.46, 23.01], [-2.03, 5.69, 23.69], [5.72, 3.41, 24.0], [-2.16, 5.41, 25.98], [5.75, 3.37, 26.5], [0.35, 3.69, 28.11], [3.92, 2.27, 7.01], [3.91, 0.01, 7.77], [5.87, 1.14, 8.57], [3.91, 0.0, 10.21], [5.88, 1.13, 10.98], [3.92, 2.26, 11.78], [5.88, 1.13, 13.38], [3.92, 2.26, 14.18], [3.92, 0.0, 14.98], [3.92, 2.26, 16.58], [3.92, 0.0, 17.38], [5.88, 1.13, 18.18], [3.92, 0.0, 19.78], [5.88, 1.13, 20.57], [3.92, 2.26, 21.37], [5.91, 0.93, 22.98], [3.96, 2.0, 23.74], [-0.17, 6.55, 24.66], [5.13, 1.48, 25.79], [-0.28, 6.37, 27.09], [4.7, 1.48, 28.19], [1.96, 5.66, 7.01], [1.96, 3.4, 7.77], [3.91, 4.53, 8.57], [1.96, 3.39, 10.21], [3.92, 4.52, 10.98], [1.96, 5.65, 11.78], [3.92, 4.52, 13.38], [1.96, 5.65, 14.18], [1.96, 3.39, 14.98], [1.96, 5.65, 16.58], [1.96, 3.39, 17.38], [3.92, 4.52, 18.18], [1.96, 3.39, 19.78], [3.92, 4.52, 20.57], [1.96, 5.65, 21.37], [3.79, 4.89, 23.0], [1.96, 5.61, 24.12], [2.85, 3.47, 25.14], [1.81, 5.63, 26.46], [2.64, 3.39, 27.25], [4.51, 5.5, 28.11], [4.34, 4.35, 46.26], [-0.54, 4.45, 46.26], [5.9, 1.85, 46.26], [-1.99, 3.55, 46.7], [2.99, 3.53, 46.52], [-0.58, 6.03, 46.52], [-0.54, 1.1, 46.51], [3.35, 0.25, 45.17], [0.32, 0.58, 45.17], [2.11, 3.04, 45.17], [1.93, 1.29, 45.13], [4.78, 1.34, 45.08], [4.46, 5.58, 45.07], [0.45, 3.73, 45.08], [4.38, 4.59, 43.61], [-0.36, 4.29, 43.61], [5.67, 1.76, 43.61], [-1.99, 3.55, 43.69], [2.94, 3.58, 43.65], [-0.51, 6.06, 43.65], [-0.56, 1.02, 43.65], [3.35, 0.24, 42.21], [0.31, 0.58, 42.21], [2.12, 3.05, 42.21], [1.93, 1.29, 42.21], [4.8, 1.28, 42.2], [4.41, 5.59, 42.2], [0.5, 3.77, 42.2], [4.42, 4.6, 40.77], [-0.37, 4.26, 40.77], [5.65, 1.79, 40.77], [-1.99, 3.55, 40.77], [2.97, 3.57, 40.77], [-0.53, 6.03, 40.77], [-0.57, 1.05, 40.77], [3.36, 0.24, 39.34], [0.31, 0.58, 39.33], [2.12, 3.05, 39.33], [1.93, 1.29, 39.33], [4.8, 1.27, 39.34], [4.4, 5.6, 39.33], [0.51, 3.78, 39.33], [4.42, 4.6, 37.9], [-0.37, 4.26, 37.9], [5.65, 1.79, 37.9], [-1.99, 3.55, 37.9], [2.97, 3.57, 37.9], [-0.53, 6.03, 37.9], [-0.57, 1.05, 37.9], [3.36, 0.24, 36.46], [0.31, 0.58, 36.46], [2.12, 3.05, 36.46], [1.93, 1.29, 36.46], [4.8, 1.27, 36.46], [4.4, 5.6, 36.46], [0.51, 3.78, 36.46], [4.42, 4.6, 35.02], [-0.37, 4.26, 35.02], [5.65, 1.79, 35.02], [-1.99, 3.55, 35.02], [2.97, 3.57, 35.02], [-0.53, 6.03, 35.02], [-0.57, 1.05, 35.02], [3.36, 0.24, 33.57], [0.31, 0.58, 33.57], [2.12, 3.05, 33.57], [1.93, 1.29, 33.56], [4.8, 1.27, 33.6], [4.39, 5.6, 33.6], [0.51, 3.78, 33.6], [4.4, 4.6, 32.17], [-0.36, 4.28, 32.17], [5.66, 1.78, 32.18], [-1.99, 3.55, 32.13], [2.96, 3.56, 32.13], [-0.54, 6.04, 32.13], [-0.56, 1.05, 32.12], [3.35, 0.23, 30.63], [0.31, 0.58, 30.62], [2.12, 3.04, 30.65], [1.93, 1.29, 30.56], [4.76, 1.31, 30.78], [4.45, 5.61, 30.76], [0.48, 3.71, 30.76], [4.42, 4.57, 29.41], [-0.4, 4.29, 29.4], [5.67, 1.81, 29.42], [-1.99, 3.55, 29.19], [3.01, 3.66, 29.32], [-0.48, 5.95, 29.29], [7.16, 1.04, 29.27]], "largest_force_eV_per_A": 0.063}, "notes_on_the_results": {"warnings": ["The slab of HgF₂ carries a field, by which its levels are put 0.17 eV lower at the interface than in its middle. The values are less sure for that.", "The slab of Si₃N₄ carries a field, by which its levels are put 0.14 eV higher at the interface than in its middle. The values are less sure for that.", "In r²SCAN's narrower gaps the two crystals' bands overlap, so charge that passes between them may make the offsets too small.", "The joined cell has rearranged, moving an atom of F in HgF₂ by 1.5 Å, and another search could end elsewhere."]}, "run_times": ["structure search with the learned potential PET-MAD and D3 (175 atoms): 670 s on 16 vCPUs (AMD EPYC).", "r²SCAN+rVV10 potentials and edges of a bulk crystal in our DFT code, 2 runs (3 to 14 atoms): 5 to 7 s each on 16 vCPUs (AMD EPYC).", "HSE06 band edges of a bulk crystal in our DFT code, 2 runs (3 to 14 atoms): 7 to 12 s each on 16 vCPUs (AMD EPYC).", "r²SCAN+rVV10 relaxation of a slab in our DFT code, 3 runs (84 to 175 atoms): 158 to 2,067 s each on 16 vCPUs (Intel Xeon).", "r²SCAN+rVV10 single point of a slab in our DFT code, 3 runs (84 to 175 atoms): 56 to 337 s each on 16 vCPUs (Intel Xeon)."]}